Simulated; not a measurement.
{"formula": "Li4Gd3Pb4", "space_group": "Immm", "property": "Bader charges", "method": {"name": "r²SCAN, with Bader's analysis of the density", "program": "our DFT code", "known_error": "In our tests on over 100 crystals, our DFT code's and VASP's mean charges of an element differed by 0.01 e in the median, and by about 0.3 e at most, in perchlorates, where our DFT code's match a calculation with all the electrons."}, "notes": ["Sites are numbered by element in the order of the structure's list, and are given only where an element's atoms differ by 0.05 e or more.", "A Bader charge is not an oxidation state: in a salt it's usually smaller, and in an alloy it also counts how the atoms share the space.", "Our own script averages the atoms' charges, and gives any maximum of the density on a bond between two like atoms of a non-metal or metalloid to those atoms.", "Electrons between the atoms, as in an electride, count as an atom's unless the density has a maximum there.", "The values leave out spin–orbit coupling.", "The remaining notes are on the crystal's structure and ground state.", "r²SCAN can choose the wrong magnetic order in a metal."], "values": {"mean_charges_e": {"Li": 0.84, "Gd": 1.42, "Pb": -1.9}, "charges_of_unlike_sites_e": {"Gd1": 1.47, "Gd2": 1.4, "Pb1": -1.64, "Pb2": -2.17}, "mean_basin_volumes_Å3": {"Li": 3.7, "Gd": 21.7, "Pb": 45.0}}, "structure": {"cell": {"a": 4.669, "b": 7.257, "c": 15.338}, "sites": [["Li", "8l", 0, 0.3096, 0.3259], ["Gd", "2a", 0, 0, 0], ["Gd", "4j", 0.5, 0, 0.3728], ["Pb", "4h", 0, 0.2055, 0.5], ["Pb", "4i", 0, 0, 0.2144]], "relaxed_in": "r²SCAN", "starting_structure": "a guess, made by putting other elements into another crystal's structure, and relaxing or resizing it with learned potentials"}, "ground_state": {"method": "r²SCAN", "program": "our DFT code", "energy_above_hull_meV_per_atom": 0, "magnetic_order": "antiferromagnetic"}, "run_times": {"this_property": ["Our DFT code, r²SCAN single point with Bader charges (22 atoms, 216 k-points, spin-polarised): 83 s on 16 vCPUs (Intel Xeon)."]}}